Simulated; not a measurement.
{"formula": "FrRb2PtO2", "space_group": "Pnnm", "property": "effective masses", "method": {"name": "r²SCAN+rVV10 without spin–orbit coupling or phonons, as the bare bands' conductivity masses, averaged over each edge's carriers at 300 K", "program": "The DFT code and BoltzTraP2 26.3.1"}, "notes": ["A carrier's mass is the harmonic mean over directions.", "The distance to the next band is the least at one k-point, among the states within 0.1 eV of the edge.", "The masses are averaged over magnetic domains.", "Spin–orbit coupling on its heavy atoms can change the masses markedly.", "The moments are held in their order, which a real crystal may have lost at 300 K. Another order, even of nearly the same energy, can halve or double a heavy mass.", "The remaining notes are on the crystal's structure and ground state.", "Nearly all the compounds of Fr from which the hull is built are copies of like elements' compounds, so a missing competing phase is likelier than usual.", "Without a U, the gap in r²SCAN+rVV10 of a compound with moments on an open d shell can be several times too narrow.", "The magnetic orders were compared without spin–orbit coupling, which is strong on Pt, and can change which is lowest.", "r²SCAN+rVV10 can choose the wrong magnetic order, or give one to a crystal that really has none."], "caution": "Some of these results are doubtful; see the notes after them.", "values": {"electron_mass_mₑ": 9.3, "electron_masses_by_direction_mₑ": {"along a": 7.5, "along b": 9.8, "along c": 11}, "electron_density_of_states_mass_mₑ": 8.6, "effective_density_of_conduction_states_at_300_K_per_cm3": 6.3e+20, "distance_to_the_next_conduction_band_of_its_spin_eV": 0.0, "hole_mass_mₑ": 9.7, "hole_masses_by_direction_mₑ": {"along a": 6.9, "along c": 10, "along b": 16}, "hole_density_of_states_mass_mₑ": 11, "effective_density_of_valence_states_at_300_K_per_cm3": 8.7e+20, "distance_to_the_next_valence_band_of_its_spin_eV": 0.0}, "structure": {"cell": {"a": 6.145, "b": 10.851, "c": 4.766}, "sites": [["Fr", "2a", 0, 0, 0], ["Rb", "4g", 0.4286, 0.2258, 0], ["Pt", "2c", 0, 0.5, 0], ["O", "4g", 0.2243, 0.6253, 0]], "relaxed_in": "r²SCAN+rVV10", "starting_structure": "a guess, made by putting other elements into another crystal's structure, with its cell estimated from like compounds, by learned potentials and a fit to DFT's volumes"}, "ground_state": {"method": "r²SCAN+rVV10", "program": "dft", "energy_above_hull_meV_per_atom": 2, "magnetic_order": "antiferromagnetic", "kind_of_order_is_decided_in_this_method": false}, "notes_on_the_results": {"notes": ["Two bands of one spin meet at the conduction bottom, to within 5 meV.", "The gap of these bands, 0.31 eV, is well under HSE06's, 1.64, but HSE06 can overstate the gaps of such compounds, so either may be the nearer.", "The real crystal may be a metal, without these band edges.", "The magnetic cell is twice as large as the crystal's primitive cell. That folds the bands, so the next band can be the same one, brought from another wavevector.", "The remaining notes are on the crystal's structure and ground state.", "The magnetic order is undecided, since the lowest states are too close to rank with confidence.", "The gap depends on the order: in r²SCAN+rVV10 and on the same k-points, another state, with a net moment of 1.0 μB per formula unit, has a gap that is 0.08 eV narrower.", "The ground state's band edges weren't searched for again with spin–orbit coupling, so its gap with that may be too wide."], "on_the_method": {"known_error": "We have no test on magnets or on bands as narrow as its electrons' and holes', whose masses depend strongly on the functional, and whose real carriers often hop as small polarons."}}, "run_times": {"this_property": ["r²SCAN+rVV10 single point with band energies, 6 runs (24 atoms, 60 k-points, spin-polarised): from 74 s (bands at 5 k-points) to 9.6 min (bands at 201 k-points) on 16 vCPUs (Intel Xeon), summing to 28 min.", "BoltzTraP2, band interpolation and Boltzmann transport (24 atoms, 12 bands, 202 irreducible k-points): 4 s on 4 vCPUs (AMD EPYC).", "Together these used 7.5 vCPU-hours."]}}